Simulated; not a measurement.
{"series": "Pairs of N on a site of O with a defect on a site of Hf in polar Hf0.5Zr0.5O2 with its cations ordered, at the charge -2", "what_changes": "the partner", "about": "These values are gathered from the members' own records, and the series may have further members that aren't given here. A pair of members is compared in the methods that have both. The methods disagree on it if two put it in opposite orders, each by more than any stated margin, and it's otherwise too close to tell if one is within that margin. Signs are counted likewise. A percentage is null where the mean size is within the margin. Agreement between methods doesn't show that they're right.", "quantities": [{"quantity": "the relaxation volume with the Fermi level tied to the valence band's edge, in Å³", "methods_and_checks": ["Plane-wave PAW DFT, from supercells' stresses, with each method on its own lattice. Against measurements, and as a share of their mean size, HSE06 missed the volumes of 12 dopants in Si, Ge, GaAs and diamond by 20% on average, the pressure shifts of 16 levels in Si, Ge, GaAs and InP by 19%, and the traceless dipoles of 6 defects in Si and diamond by 26%, with every clear sign right. Most of those levels' shifts are largely the band's own. No other host was checked, and so no oxide or nitride."], "members": [{"member": "Al on a site of Hf", "note": "In the search this pair lay above its separated parts at every Fermi level, so it isn't bound, and would last only while they can't move.", "HSE06": 0.3, "DD-r²SCAN": 0.6, "r²SCAN": 0.6}, {"member": "Ga on a site of Hf", "HSE06": 2.7, "DD-r²SCAN": 2.8, "r²SCAN": 2.9}, {"member": "La on a site of Hf", "note": "In the search this pair lay above its separated parts at every Fermi level, so it isn't bound, and would last only while they can't move.", "HSE06": 18.2, "DD-r²SCAN": 18.7, "r²SCAN": 18.7}, {"member": "Ta on a site of Hf", "HSE06": 5.0, "DD-r²SCAN": 5.4, "r²SCAN": 5.5}], "agreement": {"margin": 0.7, "all methods": {"on_each_member's_sign": {"agree": 3, "disagree": 0, "too_close_to_tell": 1}, "on_each_pair's_order": {"agree": 6, "disagree": 0}}, "DD-r²SCAN against HSE06": {"on_each_member's_sign": {"agree": 3, "disagree": 0, "too_close_to_tell": 1}, "on_each_pair's_order": {"agree": 6, "disagree": 0}, "mean_difference": 0.325, "mean_absolute_difference_as_percent_of_the_mean_size": 5.0, "mean_absolute_difference_in_changes_between_members_as_percent_of_their_mean_size": 2.3}, "r²SCAN against HSE06": {"on_each_member's_sign": {"agree": 3, "disagree": 0, "too_close_to_tell": 1}, "on_each_pair's_order": {"agree": 6, "disagree": 0}, "mean_difference": 0.375, "mean_absolute_difference_as_percent_of_the_mean_size": 5.7, "mean_absolute_difference_in_changes_between_members_as_percent_of_their_mean_size": 2.0}}}]}